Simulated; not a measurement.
{"series": "Adsorption of compounds of Zn on bare bixbyite In₂O₃(111)", "what_changes": "the ligands", "about": "These values are gathered from the members' own records, and the series may have further members that aren't given here. A pair of members is compared in the methods that have both. The methods disagree on it if two put it in opposite orders, each by more than any stated margin, and it's otherwise too close to tell if one is within that margin. Signs are counted likewise. A percentage is null where the mean size is within the margin. Agreement between methods doesn't show that they're right.", "quantities": [{"quantity": "adsorption energy, in eV", "methods_and_checks": ["Plane-wave PAW DFT, with one adsorbate in a periodic slab's cell. A learned potential proposed the poses, r²SCAN+rVV10 relaxed the best, and the other functionals took its lowest structure, which they relaxed again on metals and left as it was elsewhere, so another form may be lower in them. Each value is for the lowest structure found in which the adsorbate stays whole, counted from the clean slab and the free adsorbate, and is negative for binding. A member that reacted in every start, or in effect in its lowest structure, is missing. Reactions weren't searched for and no barrier was calculated, so a member with no remark on a lower product may be only metastable too. Members can also differ in their cell, as each one's coverage shows, and unlike surfaces in their slab's thickness and in how fully they're ended."], "members": [{"member": "ZnCl2", "note": "0.6 per nm²; Zn bonded to the surface's O at 1.85 Å; its class is unchecked against measurements", "r²SCAN+rVV10": -2.35, "rev-vdW-DF2": -1.92, "RPBE-D3": -1.89, "HSE06-D3": -2.38, "ωB97M-V": -2.35}, {"member": "ZnMe2", "note": "0.6 per nm²; Zn bonded to the surface's O at 2.07 Å; the search also met a lower product of a reaction, at -1.98 eV in r²SCAN+rVV10; that product may have a partly filled band, so its energy may depend more than usual on the coverage; its class is unchecked against measurements; its own record has a doubt", "r²SCAN+rVV10": -1.16, "rev-vdW-DF2": -0.79, "RPBE-D3": -0.77, "HSE06-D3": -1.15, "ωB97M-V": -1.13}, {"member": "ZnEt2", "note": "0.6 per nm²; Zn bonded to the surface's O at 2.13 Å; the search also met a lower product of a reaction, at -2.58 eV in r²SCAN+rVV10; that product may have a partly filled band, so its energy may depend more than usual on the coverage; its class is unchecked against measurements; its own record has a doubt", "r²SCAN+rVV10": -1.46, "rev-vdW-DF2": -0.93, "RPBE-D3": -0.84, "HSE06-D3": -1.45, "ωB97M-V": -1.45}], "agreement": {"margin": 0.05, "all methods": {"on_each_member's_sign": {"agree": 3, "disagree": 0}, "on_each_pair's_order": {"agree": 3, "disagree": 0}}, "rev-vdW-DF2 against r²SCAN+rVV10": {"on_each_member's_sign": {"agree": 3, "disagree": 0}, "on_each_pair's_order": {"agree": 3, "disagree": 0}, "mean_difference": 0.443, "mean_absolute_difference_as_percent_of_the_mean_size": 26.8, "mean_absolute_difference_in_changes_between_members_as_percent_of_their_mean_size": 13.4}, "RPBE-D3 against r²SCAN+rVV10": {"on_each_member's_sign": {"agree": 3, "disagree": 0}, "on_each_pair's_order": {"agree": 3, "disagree": 0}, "mean_difference": 0.49, "mean_absolute_difference_as_percent_of_the_mean_size": 29.6, "mean_absolute_difference_in_changes_between_members_as_percent_of_their_mean_size": 19.3}, "HSE06-D3 against r²SCAN+rVV10": {"on_each_member's_sign": {"agree": 3, "disagree": 0}, "on_each_pair's_order": {"agree": 3, "disagree": 0}, "mean_difference": -0.00333, "mean_absolute_difference_as_percent_of_the_mean_size": 1.0, "mean_absolute_difference_in_changes_between_members_as_percent_of_their_mean_size": 3.4}, "ωB97M-V against r²SCAN+rVV10": {"on_each_member's_sign": {"agree": 3, "disagree": 0}, "on_each_pair's_order": {"agree": 3, "disagree": 0}, "mean_difference": 0.0133, "mean_absolute_difference_as_percent_of_the_mean_size": 0.8, "mean_absolute_difference_in_changes_between_members_as_percent_of_their_mean_size": 2.5}}}]}